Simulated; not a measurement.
{"series": "The (110) films of PtAl (B20) with both faces ending in Al that, as cut, lies 0.65 Å above the next layer, of Al and Pt", "what_changes": "the thickness", "about": "These values are gathered from the members' own records, and the series may have further members that aren't given here. A pair of members is compared in the methods that have both. The methods disagree on it if two put it in opposite orders, each by more than any stated margin, and it's otherwise too close to tell if one is within that margin. Signs are counted likewise. A percentage is null where the mean size is within the margin. Agreement between methods doesn't show that they're right.", "quantities": [{"quantity": "the ballistic conductance per area along [001], in 1/(fΩ m²)", "methods_and_checks": [{"for": ["0.34 nm, of Al4Pt4", "0.69 nm, of Al8Pt8", "1.03 nm, of Al12Pt12", "1.72 nm, of Al20Pt20"], "about": "Plane-wave DFT in VASP, for perfect, free-standing cuts through the crystal, relaxed in r²SCAN in their shortest repeat, and scaled to each other method's lattice. PBEsol+SOC has spin–orbit coupling. Sizes are nominal. The ballistic conductance counts the open channels at 300 K, and isn't a resistivity. It hasn't been checked against measurements."}, {"for": ["3.10 nm, of Al36Pt36"], "about": "Plane-wave DFT in VASP, for perfect, free-standing cuts through the crystal, relaxed in r²SCAN in their shortest repeat, and scaled to each other method's lattice. Sizes are nominal. The ballistic conductance counts the open channels at 300 K, and isn't a resistivity. It hasn't been checked against measurements."}], "members": [{"member": "0.34 nm, of Al4Pt4", "r²SCAN": 1.12, "PBEsol": 1.13, "RPBE": 1.07, "PBEsol+SOC": 1.02}, {"member": "0.69 nm, of Al8Pt8", "r²SCAN": 0.573, "PBEsol": 0.587, "RPBE": 0.597, "PBEsol+SOC": 0.51}, {"member": "1.03 nm, of Al12Pt12", "r²SCAN": 0.375, "PBEsol": 0.382, "RPBE": 0.367, "PBEsol+SOC": 0.354}, {"member": "1.72 nm, of Al20Pt20", "r²SCAN": 0.322, "PBEsol": 0.328, "RPBE": 0.324, "PBEsol+SOC": 0.298}, {"member": "3.10 nm, of Al36Pt36", "r²SCAN": 0.242, "PBEsol": 0.246, "RPBE": 0.25}], "agreement": {"margin": 0.006, "all methods": {"on_each_member's_sign": {"agree": 5, "disagree": 0}, "on_each_pair's_order": {"agree": 10, "disagree": 0}}, "PBEsol against r²SCAN": {"on_each_member's_sign": {"agree": 5, "disagree": 0}, "on_each_pair's_order": {"agree": 10, "disagree": 0}, "mean_difference": 0.0082, "mean_absolute_difference_as_percent_of_the_mean_size": 1.6, "mean_absolute_difference_in_changes_between_members_as_percent_of_their_mean_size": 1.2}, "RPBE against r²SCAN": {"on_each_member's_sign": {"agree": 5, "disagree": 0}, "on_each_pair's_order": {"agree": 10, "disagree": 0}, "mean_difference": -0.0048, "mean_absolute_difference_as_percent_of_the_mean_size": 3.5, "mean_absolute_difference_in_changes_between_members_as_percent_of_their_mean_size": 8.2}, "PBEsol+SOC against r²SCAN": {"on_each_member's_sign": {"agree": 4, "disagree": 0}, "on_each_pair's_order": {"agree": 6, "disagree": 0}, "mean_difference": -0.052, "mean_absolute_difference_as_percent_of_the_mean_size": 8.7, "mean_absolute_difference_in_changes_between_members_as_percent_of_their_mean_size": 10.6}}}, {"quantity": "the ballistic conductance per area along [1-10], in 1/(fΩ m²)", "methods_and_checks": [{"for": ["0.34 nm, of Al4Pt4", "0.69 nm, of Al8Pt8", "1.03 nm, of Al12Pt12", "1.72 nm, of Al20Pt20"], "about": "Plane-wave DFT in VASP, for perfect, free-standing cuts through the crystal, relaxed in r²SCAN in their shortest repeat, and scaled to each other method's lattice. PBEsol+SOC has spin–orbit coupling. Sizes are nominal. The ballistic conductance counts the open channels at 300 K, and isn't a resistivity. It hasn't been checked against measurements."}, {"for": ["3.10 nm, of Al36Pt36"], "about": "Plane-wave DFT in VASP, for perfect, free-standing cuts through the crystal, relaxed in r²SCAN in their shortest repeat, and scaled to each other method's lattice. Sizes are nominal. The ballistic conductance counts the open channels at 300 K, and isn't a resistivity. It hasn't been checked against measurements."}], "members": [{"member": "0.34 nm, of Al4Pt4", "r²SCAN": 0.561, "PBEsol": 0.567, "RPBE": 0.544, "PBEsol+SOC": 0.54}, {"member": "0.69 nm, of Al8Pt8", "r²SCAN": 0.551, "PBEsol": 0.56, "RPBE": 0.573, "PBEsol+SOC": 0.51}, {"member": "1.03 nm, of Al12Pt12", "r²SCAN": 0.381, "PBEsol": 0.389, "RPBE": 0.383, "PBEsol+SOC": 0.375}, {"member": "1.72 nm, of Al20Pt20", "r²SCAN": 0.368, "PBEsol": 0.372, "RPBE": 0.367, "PBEsol+SOC": 0.339}, {"member": "3.10 nm, of Al36Pt36", "r²SCAN": 0.272, "PBEsol": 0.275, "RPBE": 0.278}], "agreement": {"margin": 0.006, "all methods": {"on_each_member's_sign": {"agree": 5, "disagree": 0}, "on_each_pair's_order": {"agree": 9, "disagree": 1}}, "PBEsol against r²SCAN": {"on_each_member's_sign": {"agree": 5, "disagree": 0}, "on_each_pair's_order": {"agree": 10, "disagree": 0}, "mean_difference": 0.006, "mean_absolute_difference_as_percent_of_the_mean_size": 1.4, "mean_absolute_difference_in_changes_between_members_as_percent_of_their_mean_size": 2.1}, "RPBE against r²SCAN": {"on_each_member's_sign": {"agree": 5, "disagree": 0}, "on_each_pair's_order": {"agree": 9, "disagree": 1}, "mean_difference": 0.0024, "mean_absolute_difference_as_percent_of_the_mean_size": 2.3, "mean_absolute_difference_in_changes_between_members_as_percent_of_their_mean_size": 11.2}, "PBEsol+SOC against r²SCAN": {"on_each_member's_sign": {"agree": 4, "disagree": 0}, "on_each_pair's_order": {"agree": 6, "disagree": 0}, "mean_difference": -0.0243, "mean_absolute_difference_as_percent_of_the_mean_size": 5.2, "mean_absolute_difference_in_changes_between_members_as_percent_of_their_mean_size": 15.1}}}, {"quantity": "the excess energy over the bulk and any surplus element, for the nominal surface, as a mean of both faces, in J/m²", "methods_and_checks": [{"for": ["0.34 nm, of Al4Pt4", "0.69 nm, of Al8Pt8", "1.03 nm, of Al12Pt12", "1.72 nm, of Al20Pt20"], "about": "Plane-wave DFT in VASP, for perfect, free-standing cuts through the crystal, relaxed in r²SCAN in their shortest repeat, and scaled to each other method's lattice. PBEsol+SOC has spin–orbit coupling. Sizes are nominal. The ballistic conductance counts the open channels at 300 K, and isn't a resistivity. It hasn't been checked against measurements."}, {"for": ["3.10 nm, of Al36Pt36"], "about": "Plane-wave DFT in VASP, for perfect, free-standing cuts through the crystal, relaxed in r²SCAN in their shortest repeat, and scaled to each other method's lattice. Sizes are nominal. The ballistic conductance counts the open channels at 300 K, and isn't a resistivity. It hasn't been checked against measurements."}], "members": [{"member": "0.34 nm, of Al4Pt4", "r²SCAN": 1.77, "PBEsol": 1.88, "RPBE": 1.43}, {"member": "0.69 nm, of Al8Pt8", "r²SCAN": 1.89, "PBEsol": 1.98, "RPBE": 1.55}, {"member": "1.03 nm, of Al12Pt12", "r²SCAN": 1.9, "PBEsol": 1.98, "RPBE": 1.56}, {"member": "1.72 nm, of Al20Pt20", "r²SCAN": 1.93, "PBEsol": 2.02, "RPBE": 1.59}, {"member": "3.10 nm, of Al36Pt36", "r²SCAN": 1.92, "PBEsol": 2.01, "RPBE": 1.58}], "agreement": {"margin": 0.03, "all methods": {"on_each_member's_sign": {"agree": 5, "disagree": 0}, "on_each_pair's_order": {"agree": 5, "disagree": 0, "too_close_to_tell": 5}}, "PBEsol against r²SCAN": {"on_each_member's_sign": {"agree": 5, "disagree": 0}, "on_each_pair's_order": {"agree": 5, "disagree": 0, "too_close_to_tell": 5}, "mean_difference": 0.092, "mean_absolute_difference_as_percent_of_the_mean_size": 4.9, "mean_absolute_difference_in_changes_between_members_as_percent_of_their_mean_size": 17.1}, "RPBE against r²SCAN": {"on_each_member's_sign": {"agree": 5, "disagree": 0}, "on_each_pair's_order": {"agree": 5, "disagree": 0, "too_close_to_tell": 5}, "mean_difference": -0.34, "mean_absolute_difference_as_percent_of_the_mean_size": 18.1, "mean_absolute_difference_in_changes_between_members_as_percent_of_their_mean_size": 0.0}}}]}